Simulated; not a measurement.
{"formula": "HgAlCl4", "space_group": "P-1", "property": "Bader charges", "method": {"name": "r²SCAN+rVV10, with Bader's analysis of the density", "program": "our DFT code", "known_error": "In our tests on over 100 crystals, our DFT code's and VASP's mean charges of an element differed by 0.01 e in the median, and by about 0.3 e at most, in perchlorates, where our DFT code's match a calculation with all the electrons."}, "notes": ["Sites are numbered by element in the order of the structure's list, and are given only where an element's atoms differ by 0.05 e or more.", "A Bader charge is not an oxidation state: in a salt it's usually smaller, and in an alloy it also counts how the atoms share the space.", "Our own script averages the atoms' charges, and gives any maximum of the density on a bond between two like atoms of a non-metal or metalloid to those atoms.", "The values leave out spin–orbit coupling.", "The remaining notes are on the crystal's structure and ground state.", "In a crystal of molecules, the gap in r²SCAN+rVV10 was typically 35 to 45% narrower than by G₀W₀ in our tests."], "values": {"mean_charges_e": {"Hg": 0.57, "Al": 2.46, "Cl": -0.76}, "charges_of_unlike_sites_e": {"Cl1": -0.79, "Cl2": -0.78, "Cl3": -0.81, "Cl4": -0.66}, "mean_basin_volumes_Å3": {"Hg": 25.8, "Al": 4.5, "Cl": 31.9}}, "structure": {"cell": {"a": 6.329, "b": 6.375, "c": 9.142, "alpha": 97.66, "beta": 94.66, "gamma": 118.51}, "sites": [["Hg", "2i", 0.1409, 0.0487, 0.123], ["Al", "2i", 0.222, 0.566, 0.7509], ["Cl", "2i", 0.11, 0.4428, 0.3248], ["Cl", "2i", 0.1967, 0.2228, 0.6746], ["Cl", "2i", 0.3246, 0.6654, 0.9894], ["Cl", "2i", 0.4781, 0.1489, 0.3358]], "relaxed_in": "r²SCAN+rVV10", "starting_structure": "a guess, made by putting other elements into another crystal's structure, and relaxing or resizing it with learned potentials"}, "ground_state": {"method": "r²SCAN+rVV10", "program": "our DFT code", "energy_above_hull_meV_per_atom": 2, "magnetic_order": "none"}, "run_times": {"this_property": ["Our DFT code, r²SCAN+rVV10 single point with Bader charges (12 atoms, 144 k-points): 28 s on 16 vCPUs (Intel Xeon)."]}}